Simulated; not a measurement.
{"material": "Pbca PdS₂(001) on P4/nmm CaHCl(001)", "family": "junctions of semiconductors and insulators", "design": {"substrate": "CaHCl", "film": "PdS2", "fit": 1}, "method": "One abrupt interface between two stoichiometric slabs in vacuum, at 0 K, with the film strained to the substrate. Indices are on the axes of each space group's standard setting. Each crystal was relaxed beforehand in r²SCAN+rVV10 in VASP. The learned potential PET-MAD ranked its faces and endings, and with D3 chose the arrangement, and but for magnetic metals and some other magnets set the film's thinning and inner displacements and each slab's far face, which DFT holds as they are. r²SCAN+rVV10 in our DFT code (PAW, 480 eV, dipole correction) relaxed up to 6 Å on each side of the interface, and the same atoms of each slab alone, for up to three pairs of endings. The values are those of the pair with the highest work of separation less the cost of its two cuts, which is the potential's less what the bare slabs gain in DFT. Band edges are those of the unstrained bulk crystals in HSE06, plus any spin–orbit shift from r²SCAN in VASP, lined up by the atoms' potentials in each slab's middle, and followed to the interface along any field there.", "check_against_measurements": {"summary": "The valence offsets were compared with published measurements on 103 pairs, whatever face was measured, and the conduction offsets on 40, many of them derived from measured gaps. They were 0.91 and 0.93 eV off (root mean square). Half of the valence offsets were within 0.38 eV, but 19 missed by over 1 eV, and the worst by 3.9 eV. Sorted afterwards, those with a face that is said to be made neutral by a partly filled plane, or with a warning of a field, did no better than predicting no change, and those with a gap of over 6 eV were about 1.2 eV off. The work and the dipole are unchecked. About a fifth of the library was added after this comparison: most of its magnets, ordered alloys and semimetals, every crystal of over 24 atoms, and those with Pr, Nd or a noble gas.", "properties": {"valence offset": {"bar": "missed, with a mean error in a change of 0.92 eV, against a bar of 0.35 and 1.76 for predicting no change", "least_change_taken_as_resolved": "0.95 eV"}, "conduction offset": {"bar": "missed, with a mean error in a change of 0.70 eV, against a bar of 0.35 and 1.42 for predicting no change", "least_change_taken_as_resolved": "0.95 eV"}}}, "warnings": ["Nothing tests how far the two crystals would react in time, or whether this interface could be grown. Other faces, endings or oxygen contents can give very different values."], "substrate": {"formula": "CaHCl", "space_group": "P4/nmm", "lattice_lengths_A": [3.808, 3.808, 6.808], "face": "(001)", "cells_in_the_ending": 1, "outer_planes_before_relaxing": "Cl, Ca at 1.1 Å, H₂ at 2.4 Å", "on_the_relaxed_bare_face": "each element's outermost atom lies at a depth of 0.0 Å for Cl, 1.1 Å for Ca and 2.5 Å for H", "hse06_gap_eV": 4.92, "r2scan_rvv10_gap_without_spin_orbit_coupling_eV": 4.17, "spin_orbit_coupling_included": false, "bare_ionisation_energy_eV": 7.13, "bare_electron_affinity_eV": 2.21}, "film": {"formula": "PdS2", "space_group": "Pbca", "lattice_lengths_A": [5.48, 5.559, 7.543], "face": "(001)", "cells_in_the_ending": 1, "outer_planes_before_relaxing": "S₂, Pd₂ at 0.6 Å, S₂ at 1.2 Å", "on_the_relaxed_bare_face": "each element's outermost atom lies at a depth of 0.0 Å for S and 0.7 Å for Pd", "note": "The lattice lengths are the unstrained crystal's, and the bare levels the strained film's.", "hse06_gap_eV": 0.91, "r2scan_rvv10_gap_without_spin_orbit_coupling_eV": 0.12, "spin_orbit_coupling_included": true, "bare_ionisation_energy_eV": 5.25, "bare_electron_affinity_eV": 4.34}, "fit": "1 cell of PdS₂(001) on 2 of CaHCl(001), with [010] along [110], in 29.0 Å² and 72 atoms; the film is strained by −1.7% and −3.1% in the plane and +4.8% along its normal", "values": {"valence_offset_eV": 1.92, "conduction_offset_eV": -2.1, "work_of_separation_J_per_m2": 0.36, "shortest_distance_across_A": 3.33, "interface_dipole_eV": 0.04, "alignment": "straddling (type I), with the lower conduction edge in PdS₂ and the higher valence edge in PdS₂"}, "standard_errors": {}, "definitions": {"valence_offset_eV": "The film's valence edge less the substrate's.", "conduction_offset_eV": "The film's conduction edge less the substrate's.", "work_of_separation_J_per_m2": "The energy to part the interface into two relaxed slabs, with the film still strained.", "shortest_distance_across_A": "The shortest distance between an atom of the substrate and one of the film.", "interface_dipole_eV": "How far joining raises the film's levels against the substrate's, from where a common vacuum level puts them."}, "search": ["the learned potential PET-MAD, with D3's dispersion, relaxed 32 placings, and has a work of separation of 0.43 J/m² for this one", "CaHCl ends, before relaxing and in one cell of its face, in Cl, Ca at 1.1 Å, H₂ at 2.4 Å", "PdS₂ ends, before relaxing and in one cell of its face, in S₂, Pd₂ at 0.6 Å, S₂ at 1.2 Å"], "other_endings": [], "bonding": "shortest distance across 3.33 Å (Pd–Cl, the film's atom first); contacts within 1.17 times their covalent radii and 0.7 Å of both atoms' shortest: none", "structure": {"cell_A": [[3.808, 3.808, 0.0], [-3.808, 3.808, 0.0], [0.0, 0.0, 56.0]], "symbols": "Cl Ca H H Ca Cl Cl Ca H H Ca Cl Cl Ca H H Ca Cl Cl Ca H H Ca Cl Cl Ca H H Ca Cl Cl Ca H H Ca Cl S S Pd Pd S S S S Pd Pd S S S S Pd Pd S S S S Pd Pd S S S S Pd Pd S S S S Pd Pd S S", "substrate_atoms": 36, "positions_from_the_learned_potential_A": [[-1.9, 3.81, 6.99], [0.0, 1.91, 8.14], [-0.0, 0.0, 9.44], [1.9, 1.91, 9.44], [-1.91, 3.81, 10.76], [0.0, 1.9, 11.82], [-1.9, 3.81, 13.86], [0.0, 1.9, 14.92], [0.0, 0.0, 16.24], [-1.9, 5.71, 16.24], [-1.9, 3.81, 17.56], [0.0, 1.9, 18.62], [-1.9, 3.81, 20.67], [0.0, 1.9, 21.77], [-3.81, 3.81, 23.04], [1.9, 1.91, 23.04], [-1.9, 3.81, 24.39], [0.02, 1.87, 25.36], [1.91, 3.81, 6.99], [0.0, 5.71, 8.14], [-0.0, 3.81, 9.44], [-1.91, 1.91, 9.44], [1.9, 3.81, 10.76], [-0.0, 5.71, 11.82], [1.9, 3.81, 13.86], [-0.0, 5.71, 14.92], [0.0, 3.81, 16.24], [1.9, 5.71, 16.24], [1.9, 3.81, 17.56], [-0.0, 5.71, 18.62], [1.9, 3.81, 20.67], [-0.0, 5.71, 21.77], [0.0, 3.81, 23.05], [1.9, 5.71, 23.05], [1.9, 3.82, 24.4], [-0.03, 5.74, 25.36], [-0.36, 6.15, 49.01], [0.4, 1.58, 49.01], [2.33, 4.26, 48.32], [-1.48, 4.27, 48.32], [1.22, 6.19, 47.67], [0.45, 3.15, 47.67], [3.13, 4.3, 45.08], [-1.45, 5.07, 45.08], [0.43, 6.18, 44.42], [0.43, 2.38, 44.42], [1.55, 4.26, 43.74], [-1.49, 3.49, 43.74], [-0.36, 6.16, 41.13], [0.41, 1.58, 41.13], [2.33, 4.28, 40.46], [-1.47, 4.27, 40.46], [1.22, 6.2, 39.79], [0.45, 3.16, 39.79], [3.13, 4.3, 37.18], [-1.45, 5.07, 37.18], [0.43, 6.18, 36.51], [0.43, 2.38, 36.51], [1.55, 4.26, 35.83], [-1.49, 3.49, 35.83], [-0.36, 6.16, 33.23], [0.41, 1.58, 33.23], [2.34, 4.27, 32.55], [-1.47, 4.28, 32.55], [1.22, 6.2, 31.88], [0.45, 3.16, 31.88], [3.13, 4.25, 29.27], [-1.47, 5.04, 29.27], [0.43, 6.14, 28.6], [0.42, 2.34, 28.6], [1.54, 4.21, 27.92], [-1.51, 3.45, 27.91]], "relaxed_positions_A": [[-1.9, 3.81, 6.99], [0.0, 1.91, 8.14], [-0.0, 0.0, 9.44], [1.9, 1.91, 9.44], [-1.91, 3.81, 10.76], [0.0, 1.9, 11.82], [-1.9, 3.81, 13.86], [0.0, 1.9, 14.92], [0.0, 0.0, 16.24], [-1.9, 5.71, 16.24], [-1.9, 3.81, 17.56], [0.0, 1.9, 18.62], [-1.9, 3.81, 20.67], [0.0, 1.9, 21.71], [-3.81, 3.81, 23.02], [1.9, 1.9, 23.02], [-1.9, 3.81, 24.32], [0.02, 1.87, 25.43], [1.91, 3.81, 6.99], [0.0, 5.71, 8.14], [-0.0, 3.81, 9.44], [-1.91, 1.91, 9.44], [1.9, 3.81, 10.76], [0.0, 5.71, 11.82], [1.9, 3.81, 13.86], [0.0, 5.71, 14.92], [0.0, 3.81, 16.24], [1.9, 5.71, 16.24], [1.9, 3.81, 17.56], [0.0, 5.71, 18.62], [1.9, 3.81, 20.67], [-0.0, 5.71, 21.71], [-0.0, 3.81, 23.03], [1.9, 5.71, 23.03], [1.9, 3.81, 24.32], [-0.03, 5.73, 25.43], [-0.36, 6.13, 49.05], [0.4, 1.56, 49.05], [2.33, 4.25, 48.36], [-1.48, 4.26, 48.35], [1.22, 6.18, 47.7], [0.44, 3.14, 47.7], [3.12, 4.28, 45.12], [-1.46, 5.06, 45.12], [0.43, 6.17, 44.45], [0.43, 2.36, 44.45], [1.55, 4.25, 43.78], [-1.5, 3.48, 43.78], [-0.36, 6.14, 41.17], [0.41, 1.56, 41.17], [2.33, 4.26, 40.5], [-1.48, 4.26, 40.49], [1.22, 6.18, 39.82], [0.45, 3.14, 39.82], [3.12, 4.28, 37.22], [-1.45, 5.05, 37.22], [0.43, 6.17, 36.55], [0.43, 2.36, 36.55], [1.55, 4.25, 35.87], [-1.5, 3.48, 35.87], [-0.36, 6.14, 33.26], [0.41, 1.56, 33.26], [2.33, 4.26, 32.58], [-1.48, 4.26, 32.59], [1.22, 6.18, 31.91], [0.45, 3.15, 31.91], [3.13, 4.26, 29.36], [-1.46, 5.04, 29.36], [0.43, 6.15, 28.7], [0.42, 2.35, 28.7], [1.55, 4.22, 28.01], [-1.51, 3.46, 28.01]], "largest_force_eV_per_A": 0.063}, "run_times": ["structure search with the learned potential PET-MAD and D3 (72 atoms): 133 s on 16 vCPUs (AMD EPYC).", "r²SCAN+rVV10 potentials and edges of a bulk crystal in our DFT code, 2 runs (6 to 12 atoms): 4 to 5 s each on 16 vCPUs (AMD EPYC).", "HSE06 band edges of a bulk crystal in our DFT code, 2 runs (6 to 12 atoms): 6 to 8 s each on 16 vCPUs (AMD EPYC).", "r²SCAN+rVV10 relaxation of a slab in our DFT code, 3 runs (36 to 72 atoms): 30 to 311 s each on 16 vCPUs (Intel Xeon).", "r²SCAN+rVV10 single point of a slab in our DFT code, 3 runs (36 to 72 atoms): 12 to 127 s each on 16 vCPUs (AMD EPYC, Intel Xeon)."]}